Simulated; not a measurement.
{"series": "Adsorption of MgCp2 on bixbyite Y₂O₃(111)", "what_changes": "how the surface is ended", "about": "These values are gathered from the members' own records, and the series may have further members that aren't given here. A pair of members is compared in the methods that have both. The methods disagree on it if two put it in opposite orders, each by more than any stated margin, and it's otherwise too close to tell if one is within that margin. Signs are counted likewise. A percentage is null where the mean size is within the margin. Agreement between methods doesn't show that they're right.", "quantities": [{"quantity": "adsorption energy, in eV", "methods_and_checks": ["Plane-wave PAW DFT, with one adsorbate in a periodic slab's cell. A learned potential proposed the poses, r²SCAN+rVV10 relaxed the best, and the other functionals took its lowest structure, which they relaxed again on metals and left as it was elsewhere, so another form may be lower in them. Each value is for the lowest structure found in which the adsorbate stays whole, counted from the clean slab and the free adsorbate, and is negative for binding. A member that reacted in every start, or in effect in its lowest structure, is missing. Reactions weren't searched for and no barrier was calculated, so a member with no remark on a lower product may be only metastable too. Members can also differ in their cell, as each one's coverage shows, and unlike surfaces in their slab's thickness and in how fully they're ended."], "members": [{"member": "bare bixbyite Y₂O₃(111)", "note": "0.5 per nm²; Mg bonded to the surface's O at 1.91 Å, with 3 Mg–C bonds much stretched; its class is unchecked against measurements; its own record has a doubt", "r²SCAN+rVV10": -2.27, "rev-vdW-DF2": -1.99, "RPBE-D3": -2.03, "HSE06-D3": -2.5, "ωB97M-V": -2.4}, {"member": "fluorinated bixbyite Y₂O₃(111), with 3.1 bridging F per nm²", "note": "0.5 per nm²; Mg bonded to the surface's O at 2.05 Å, with 7 Mg–C bonds much stretched; its class is unchecked against measurements; its own record has a doubt", "r²SCAN+rVV10": -2.05, "rev-vdW-DF2": -1.7, "RPBE-D3": -1.56, "HSE06-D3": -2.26, "ωB97M-V": -2.14}, {"member": "hydroxylated bixbyite Y₂O₃(111), with 3.1 bridging OH per nm²", "note": "0.5 per nm²; Mg bonded to the surface's O at 1.91 Å, with 3 Mg–C bonds much stretched; its class is unchecked against measurements; its own record has a doubt", "r²SCAN+rVV10": -1.84, "rev-vdW-DF2": -1.57, "RPBE-D3": -1.72, "HSE06-D3": -2.1, "ωB97M-V": -1.92}], "agreement": {"margin": 0.05, "all methods": {"on_each_member's_sign": {"agree": 3, "disagree": 0}, "on_each_pair's_order": {"agree": 2, "disagree": 1}}, "rev-vdW-DF2 against r²SCAN+rVV10": {"on_each_member's_sign": {"agree": 3, "disagree": 0}, "on_each_pair's_order": {"agree": 3, "disagree": 0}, "mean_difference": 0.3, "mean_absolute_difference_as_percent_of_the_mean_size": 14.6, "mean_absolute_difference_in_changes_between_members_as_percent_of_their_mean_size": 18.6}, "RPBE-D3 against r²SCAN+rVV10": {"on_each_member's_sign": {"agree": 3, "disagree": 0}, "on_each_pair's_order": {"agree": 2, "disagree": 1}, "mean_difference": 0.283, "mean_absolute_difference_as_percent_of_the_mean_size": 13.8, "mean_absolute_difference_in_changes_between_members_as_percent_of_their_mean_size": 86.0}, "HSE06-D3 against r²SCAN+rVV10": {"on_each_member's_sign": {"agree": 3, "disagree": 0}, "on_each_pair's_order": {"agree": 3, "disagree": 0}, "mean_difference": -0.233, "mean_absolute_difference_as_percent_of_the_mean_size": 11.4, "mean_absolute_difference_in_changes_between_members_as_percent_of_their_mean_size": 11.6}, "ωB97M-V against r²SCAN+rVV10": {"on_each_member's_sign": {"agree": 3, "disagree": 0}, "on_each_pair's_order": {"agree": 3, "disagree": 0}, "mean_difference": -0.1, "mean_absolute_difference_as_percent_of_the_mean_size": 4.9, "mean_absolute_difference_in_changes_between_members_as_percent_of_their_mean_size": 11.6}}}]}